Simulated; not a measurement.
{"formula": "CuCoHfS4", "space_group": "Imma", "property": "lattice thermal conductivity", "of": {"temperature_K": 300}, "method": {"name": "harmonic phonons by finite displacements in r²SCAN", "program": "Our DFT code for the forces and phonopy 4.13 for the interpolation, with our own scripts for the force constants and sums", "known_error": "In our tests of r²SCAN, 11 of 136 crystals with a measured structure had an imaginary mode, and in 7 crystals whose lowest mode was at 20i to 73i cm⁻¹, VASP's lay within 9 cm⁻¹ of it."}, "notes": ["The values leave out spin–orbit coupling.", "The remaining notes are on the crystal's structure and ground state.", "r²SCAN puts Cu's and Ag's filled d levels too high, so such a compound's gap is typically 0.6 to 1.1 eV too narrow, and can close."], "values": {"conductivity_W_per_m_K": null}, "structure": {"cell": {"a": 7.086, "b": 7.061, "c": 9.896}, "sites": [["Cu", "4e", 0, 0.25, 0.619], ["Co", "4a", 0, 0, 0], ["Hf", "4c", 0.25, 0.25, 0.25], ["S", "8h", 0, -0.0011, 0.2362], ["S", "8i", 0.2192, 0.25, 0.9957]], "relaxed_in": "r²SCAN", "starting_structure": "a guess, made by putting other elements into a known structure and scaling its cell"}, "ground_state": {"method": "r²SCAN", "program": "our DFT code", "energy_above_hull_meV_per_atom": 54, "magnetic_order": "none"}, "notes_on_the_results": {"notes": ["No conductivity was calculated, since the Boltzmann equation needs every phonon to be real.", "There are imaginary modes at 3 of the 5 wavevectors that were calculated. The lowest calculated mode is 27i cm⁻¹ at Γ. It has 64% of its kinetic energy on Hf, 21% on Cu and 11% on S. So the crystal would distort at 0 K, unless zero-point motion prevents it. Heat can make such a structure stable, which harmonic phonons can't show."]}, "run_times": {"this_property": ["Our DFT code, r²SCAN single point (14 atoms, 6×6×6 k-mesh): 34 s on 4 vCPUs (AMD EPYC).", "Our DFT code, r²SCAN single point, 65 runs: from 18 s (14 atoms, 6×6×6 k-mesh) to 2.0 min (28 atoms, 108 k-points) on 16 vCPUs, summing to 51 min.", "Our DFT code, r²SCAN DFPT permittivity and Born charges with their ground state (14 atoms, 180 k-points, 1,000-point k-mesh for the density and further k-points of its own for the field's response): 3.3 min on 16 vCPUs (AMD EPYC).", "phonopy, phonon spectrum and thermal properties from given force constants (14 atoms): 5 s on 4 vCPUs (AMD EPYC).", "phonopy, phonon density of states from given force constants (14 atoms): 3 s on 4 vCPUs (AMD EPYC).", "Together these used 14 vCPU-hours."]}}